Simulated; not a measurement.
{"subject": "Diffusion of the Si vacancy along the (103)[010] symmetric tilt boundary of MoSi2 (C11b)", "series": ["Vacancies, alone or with a guest, diffusing along the (103)[010] symmetric tilt boundary of MoSi2 (C11b), in which the moving element changes", "Diffusion of the Si vacancy along grain boundaries of MoSi2 (C11b), in which the boundary changes"], "method": "Plane-wave PAW r²SCAN, at a cutoff of 450 eV, with no spin–orbit coupling, zero-point energy, tunnelling or entropy. The periodic cell has 180 sites and one defect, 10.1 Å from its images. Its size is fixed, as are the atoms at its second boundary, 12.1 Å away. The perfect crystal's cell has 81 sites, and meshes that are about as dense. The perfect crystal's lowest form was also relaxed in r²SCAN in a cell of 432 sites. That changes its lowest energy by -0.51 eV in r²SCAN, -0.42 eV in PBEsol and -0.42 eV in RPBE, and the segregation energies count from there. The perfect crystal's barriers are still the smaller cell's. A learned potential proposed the defect's forms and the hops between them, some of several atoms at once, within about 4.5 Å of the boundary. An optimiser of ours then relaxed on r²SCAN's forces the forms that might be lowest, and the forms and saddles of the lowest routes, aiming at 0.03 eV/Å, on 4 k-points and with a Gaussian smearing of 0.25 eV. Those runs had no spin. Each relaxed hop was traced from end to end, in steps that move no atom by more than about 1 Å, so a short one may have no points but its ends and its top. No frequencies were calculated. Each energy is a single point on 24 k-points, with a search for lower electronic states, extrapolated from a smearing of 0.15 eV. There the program solves a few k-points and interpolates to the rest, and the search's trials take a coarser mesh. The other methods are such single points on r²SCAN's deciding structures, on 24 k-points, scaled to their own volume of MoSi2: PBEsol (300 eV, lengths × 0.9978) and RPBE (300 eV, lengths × 1.0101). Lengths, charges and moments are r²SCAN's. A route is a chain of hops that carries the defect on without end, at least partly along the named direction, and its migration barrier is its highest point over that defect's lowest form. Either element could hop into the vacancy, making antisites near it (up to three in the search's starts), so the defect is any such group that lacks one Si atom, and it travels whole. Routes that need a second vacancy are left out. The clean boundary has the crystal's composition, and a strongly bound defect may mean that a real one doesn't. Each migration barrier counts from the lowest state in its own cell, so where the boundary binds the mover it can have a higher one than the crystal and still carry more.", "known_errors": "In random cases without a gap, a second search, twice as hard and on another potential, changed the easiest direction's value by 0.03 eV on average (2% of the mean value), and by over 0.1 eV in 4 of 32, and the other direction's by 0.02 eV on average (1% of the mean value), and by over 0.1 eV in 3 of 32. In tests, mostly of metals' grain boundaries, a new search in a cell of about twice the area changed the easiest direction's value by 0.15 eV on average (8% of the mean value), and by over 0.1 eV in 7 of 12, and the other direction's by 0.13 eV on average (6% of the mean value), and by over 0.1 eV in 3 of 11. One ordered boundary or interface at 0 K isn't a real one, which is more disordered and has many routes. In MoSi2 and WSi2 a defect's energy can converge slowly with the cell's size. So a weak binding's sign may differ at a lower coverage. ", "lab_check": "Too few measurements could be compared to pass or fail our migration barriers in conducting compounds. The mean error of r²SCAN was 1.56 eV for 3 loosely measured activation energies of guests in films of TiN (205% of their size, with all of ours too high). Such measurements disagree widely, and a film may have open gaps between its grains.", "clean_boundary": {"method": "r²SCAN", "crystal": "C11b", "disorientation_deg": 78.4, "energy_J_m2": 0.788, "excess_volume_A": -0.0, "work_of_separation_J_m2": 4.03, "roomiest_hole_radius_A": 1.75, "roomiest_hole_radius_in_the_bulk_A": 1.73, "repeat_in_coincidence_cells": 1, "found_by": "A search of 3,470 trials on interatomic potentials, ranked by the learned PET-MAD, varied the grains' slide, the boundary's number of atoms and its repeat, at the crystal's composition. r²SCAN relaxed the lowest candidates, and this is the lowest of those that ended soundly, or the simplest that ties with it."}, "in_the_perfect_crystal": [{"defect": "the Si vacancy", "searched": {"PET-MAD": {"starts": 283, "forms": 243, "paths": 24}, "r²SCAN": {"forms": 8, "paths": 1}}, "forms": [{"form": "A", "emptiest_Si_site_before_it_was_emptied": {"neighbours_A": {"Si": [2.58, 2.63, 2.63, 2.63, 2.63, 3.2, 3.2, 3.2, 3.2], "Mo": [2.6, 2.6, 2.6, 2.6, 2.62]}, "next_atom_beyond_those_A": 4.11, "Voronoi_volume_A3": 13.4}, "nearest_atom_to_that_site_now_A": 2.46, "over_the_lowest_form_eV": {"r²SCAN": 0.0}}, {"form": "B", "antisites": ["Mo on Si, 2.6 Å from the empty site"], "element_of_the_empty_site": "Mo", "emptiest_Mo_site_before_it_was_emptied": {"neighbours_A": {"Si": [2.6, 2.6, 2.6, 2.6, 2.6, 2.6, 2.6, 2.6, 2.62, 2.62], "Mo": [3.2, 3.2, 3.2, 3.2]}, "next_atom_beyond_those_A": 4.14, "Voronoi_volume_A3": 13.3}, "nearest_atom_to_that_site_now_A": 2.0, "over_the_lowest_form_eV": {"r²SCAN": 3.05}}, {"form": "C", "antisites": ["Si on Mo, 2.6 Å from the empty site"], "atoms_between_sites": ["Mo"], "element_of_the_empty_site": "Si", "emptiest_Si_site_before_it_was_emptied": {"neighbours_A": {"Si": [2.58, 2.63, 2.63, 2.63, 2.63, 3.2, 3.2, 3.2, 3.2], "Mo": [2.6, 2.6, 2.6, 2.6, 2.62]}, "next_atom_beyond_those_A": 4.11, "Voronoi_volume_A3": 13.4}, "nearest_atom_to_that_site_now_A": 1.92, "host_atoms_well_off_their_sites": 1, "over_the_lowest_form_eV": {"r²SCAN": 3.39}}, {"form": "D", "antisites": ["Si on Mo, 2.6 Å from the empty site"], "atoms_between_sites": ["Mo"], "element_of_the_empty_site": "Si", "emptiest_Si_site_before_it_was_emptied": {"neighbours_A": {"Si": [2.58, 2.63, 2.63, 2.63, 2.63, 3.2, 3.2, 3.2, 3.2], "Mo": [2.6, 2.6, 2.6, 2.6, 2.62]}, "next_atom_beyond_those_A": 4.11, "Voronoi_volume_A3": 13.4}, "nearest_atom_to_that_site_now_A": 1.8, "host_atoms_well_off_their_sites": 1, "over_the_lowest_form_eV": {"r²SCAN": 4.11}}, {"form": "E", "antisites": ["Si on Mo, 2.6 Å from the empty site"], "atoms_between_sites": ["Mo"], "element_of_the_empty_site": "Si", "emptiest_Si_site_before_it_was_emptied": {"neighbours_A": {"Si": [2.58, 2.63, 2.63, 2.63, 2.63, 3.2, 3.2, 3.2, 3.2], "Mo": [2.6, 2.6, 2.6, 2.6, 2.62]}, "next_atom_beyond_those_A": 4.11, "Voronoi_volume_A3": 13.4}, "nearest_atom_to_that_site_now_A": 1.94, "over_the_lowest_form_eV": {"r²SCAN": 4.12}}, {"form": "F", "antisites": ["Si on Mo, 2.6 Å from the empty site"], "atoms_between_sites": ["Mo"], "element_of_the_empty_site": "Si", "emptiest_Si_site_before_it_was_emptied": {"neighbours_A": {"Si": [2.58, 2.63, 2.63, 2.63, 2.63, 3.2, 3.2, 3.2, 3.2], "Mo": [2.6, 2.6, 2.6, 2.6, 2.62]}, "next_atom_beyond_those_A": 4.11, "Voronoi_volume_A3": 13.4}, "nearest_atom_to_that_site_now_A": 2.16, "over_the_lowest_form_eV": {"r²SCAN": 4.24}}, {"form": "G", "antisites": ["Mo on Si, 3.2 Å from the empty site", "Si on Mo, 2.6 Å from the empty site"], "element_of_the_empty_site": "Si", "emptiest_Si_site_before_it_was_emptied": {"neighbours_A": {"Si": [2.58, 2.63, 2.63, 2.63, 2.63, 3.2, 3.2, 3.2, 3.2], "Mo": [2.6, 2.6, 2.6, 2.6, 2.62]}, "next_atom_beyond_those_A": 4.11, "Voronoi_volume_A3": 13.4}, "nearest_atom_to_that_site_now_A": 2.5, "over_the_lowest_form_eV": {"r²SCAN": 4.43}}], "main_hops": [{"hop": 1, "between_forms": ["A", "A"], "atoms_that_move_A": [["Si", 2.36]], "Si_at_the_top": {"neighbours_A": {"Mo": [2.36, 2.36], "Si": [2.53, 2.53, 2.66, 2.66]}, "next_atom_beyond_those_A": 3.14, "Voronoi_volume_A3": 16.4, "Bader_charge_e": 0.08}, "top_over_its_two_ends_eV": {"r²SCAN": [0.58, 0.58]}, "top_over_the_lowest_form_eV": {"r²SCAN": 0.58}}], "lowest_route_in_any_direction": {"hops_in_a_repeat": 2, "repeat_A": 3.2, "highest_hop": 1, "migration_barrier_eV": {"r²SCAN": 0.58, "PBEsol": 0.59, "RPBE": 0.53}}}], "at_the_boundary": [{"defect": "the Si vacancy", "searched": {"PET-MAD": {"starts": 797, "forms": 256, "paths": 68}, "r²SCAN": {"forms": 8, "paths": 4, "further_tops_looked_at": 1}}, "forms": [{"form": "A", "emptiest_Si_site_before_it_was_emptied": {"height_A": 0.0, "neighbours_A": {"Si": [2.57, 2.57, 2.69, 2.69, 3.2, 3.2, 3.24, 3.24], "Mo": [2.57, 2.57, 2.58, 2.58, 2.66, 2.66]}, "next_atom_beyond_those_A": 4.03, "Voronoi_volume_A3": 13.4}, "nearest_atom_to_that_site_now_A": 2.43, "over_the_lowest_form_eV": {"r²SCAN": 0.0}}, {"form": "B", "emptiest_Si_site_before_it_was_emptied": {"height_A": 0.0, "neighbours_A": {"Mo": [2.58, 2.58, 2.64, 2.64], "Si": [2.58, 2.58, 2.63, 2.63, 2.69, 2.69, 3.17, 3.17, 3.2, 3.2]}, "next_atom_beyond_those_A": 4.03, "Voronoi_volume_A3": 13.5}, "nearest_atom_to_that_site_now_A": 2.5, "over_the_lowest_form_eV": {"r²SCAN": 0.23}}, {"form": "C", "emptiest_Si_site_before_it_was_emptied": {"height_A": 2.02, "neighbours_A": {"Si": [2.58, 2.59, 2.62, 2.63, 2.63, 3.2, 3.2, 3.2, 3.24], "Mo": [2.59, 2.61, 2.61, 2.61, 2.63]}, "next_atom_beyond_those_A": 4.04, "Voronoi_volume_A3": 13.3}, "nearest_atom_to_that_site_now_A": 2.41, "over_the_lowest_form_eV": {"r²SCAN": 1.0}}, {"form": "D", "emptiest_Si_site_before_it_was_emptied": {"height_A": 2.02, "neighbours_A": {"Si": [2.57, 2.62, 2.62, 2.62, 2.63, 3.17, 3.19, 3.2, 3.2], "Mo": [2.59, 2.59, 2.62, 2.63, 2.63]}, "next_atom_beyond_those_A": 4.04, "Voronoi_volume_A3": 13.3}, "nearest_atom_to_that_site_now_A": 2.42, "over_the_lowest_form_eV": {"r²SCAN": 1.23}}, {"form": "E", "emptiest_Si_site_before_it_was_emptied": {"height_A": 4.06, "neighbours_A": {"Si": [2.57, 2.62, 2.62, 2.63, 2.63, 3.2, 3.2, 3.2, 3.2], "Mo": [2.6, 2.6, 2.61, 2.61, 2.63]}, "next_atom_beyond_those_A": 4.1, "Voronoi_volume_A3": 13.4}, "nearest_atom_to_that_site_now_A": 2.44, "over_the_lowest_form_eV": {"r²SCAN": 1.23}}, {"form": "F", "emptiest_Si_site_before_it_was_emptied": {"height_A": 4.03, "neighbours_A": {"Mo": [2.59, 2.6, 2.6, 2.62, 2.62], "Si": [2.59, 2.63, 2.63, 2.63, 2.63, 3.19, 3.2, 3.2, 3.2]}, "next_atom_beyond_those_A": 4.11, "Voronoi_volume_A3": 13.4}, "nearest_atom_to_that_site_now_A": 2.45, "over_the_lowest_form_eV": {"r²SCAN": 1.46}}, {"form": "G", "antisites": ["Mo on Si, 2.6 Å from the empty site"], "element_of_the_empty_site": "Mo", "emptiest_Mo_site_before_it_was_emptied": {"height_A": 2.02, "neighbours_A": {"Si": [2.58, 2.59, 2.59, 2.59, 2.62, 2.63, 2.63, 2.63, 2.64, 2.66], "Mo": [3.19, 3.2, 3.2, 3.2]}, "next_atom_beyond_those_A": 4.04, "Voronoi_volume_A3": 13.4}, "nearest_atom_to_that_site_now_A": 1.98, "over_the_lowest_form_eV": {"r²SCAN": 3.34}}, {"form": "H", "emptiest_Si_site_before_it_was_emptied": {"height_A": 0.0, "neighbours_A": {"Si": [2.57, 2.57, 2.69, 2.69, 3.2, 3.2, 3.24, 3.24], "Mo": [2.57, 2.57, 2.58, 2.58, 2.66, 2.66]}, "next_atom_beyond_those_A": 4.03, "Voronoi_volume_A3": 13.4}, "nearest_atom_to_that_site_now_A": 1.85, "host_atoms_well_off_their_sites": 1, "over_the_lowest_form_eV": {"r²SCAN": 3.8}}], "main_hops": [{"hop": 1, "between_forms": ["B", "A"], "atoms_that_move_A": [["Si", 2.68]], "Si_at_the_top": {"height_A": 0.0, "neighbours_A": {"Mo": [2.39, 2.39, 2.87, 2.89], "Si": [2.62, 2.62, 2.63, 2.63]}, "next_atom_beyond_those_A": 3.06, "Voronoi_volume_A3": 15.8, "Bader_charge_e": 0.06}, "top_over_its_two_ends_eV": {"r²SCAN": [0.79, 1.03]}, "top_over_the_lowest_form_eV": {"r²SCAN": 1.03}}, {"hop": 2, "between_forms": ["B", "C"], "atoms_that_move_A": [["Si", 2.32]], "Si_at_the_top": {"height_A": 0.93, "neighbours_A": {"Mo": [2.36, 2.4], "Si": [2.4, 2.44]}, "next_atom_beyond_those_A": 2.79, "Voronoi_volume_A3": 16.4, "Bader_charge_e": 0.02}, "top_over_its_two_ends_eV": {"r²SCAN": [0.87, 0.11]}, "top_over_the_lowest_form_eV": {"r²SCAN": 1.1}}, {"hop": 3, "between_forms": ["C", "D"], "atoms_that_move_A": [["Si", 2.32]], "Si_at_the_top": {"height_A": 2.16, "neighbours_A": {"Mo": [2.36, 2.39], "Si": [2.43, 2.45]}, "next_atom_beyond_those_A": 2.72, "Voronoi_volume_A3": 16.2, "Bader_charge_e": 0.07}, "top_over_its_two_ends_eV": {"r²SCAN": [0.65, 0.42]}, "top_over_the_lowest_form_eV": {"r²SCAN": 1.65}}, {"hop": 4, "between_forms": ["A", "D"], "atoms_that_move_A": [["Si", 2.28]], "Si_at_the_top": {"height_A": 0.83, "neighbours_A": {"Mo": [2.37, 2.37, 2.38, 2.38]}, "next_atom_beyond_those_A": 2.96, "Voronoi_volume_A3": 17.0, "Bader_charge_e": 0.05}, "top_over_its_two_ends_eV": {"r²SCAN": [1.83, 0.61]}, "top_over_the_lowest_form_eV": {"r²SCAN": 1.83}}], "lowest_route_along_[010]": {"hops_in_a_repeat": 2, "repeat_A": {"[010]": 3.2, "[-301]": 0.0}, "highest_hop": 1, "migration_barrier_eV": {"r²SCAN": 1.03, "PBEsol": 0.97, "RPBE": 0.98}}, "lowest_route_along_[-301]": {"hops_in_a_repeat": 4, "repeat_A": {"[010]": 1.6, "[-301]": 6.19}, "highest_hop": 4, "migration_barrier_eV": {"r²SCAN": 1.83, "PBEsol": 1.68, "RPBE": 1.61}}}], "result": {"in the perfect crystal": {"migration_barrier_eV": {"r²SCAN": 0.58, "PBEsol": 0.59, "RPBE": 0.53}}, "along [010]": {"migration_barrier_eV": {"r²SCAN": 1.03, "PBEsol": 0.97, "RPBE": 0.98}}, "along [-301]": {"migration_barrier_eV": {"r²SCAN": 1.83, "PBEsol": 1.68, "RPBE": 1.61}}, "segregation_energy_eV_negative_if_bound": {"r²SCAN": -1.51, "PBEsol": -1.44, "RPBE": -1.36}, "easiest_top_over_the_lowest_state_in_the_perfect_crystal_eV": {"r²SCAN": -0.49, "PBEsol": -0.46, "RPBE": -0.38}, "easiest_direction_less_the_perfect_crystal_eV": {"r²SCAN": 0.45, "PBEsol": 0.39, "RPBE": 0.45}, "agreement": "The methods agree on the sign. In r²SCAN, PBEsol and RPBE the migration barrier is higher along the boundary. They span 0.06 eV, or 13% of the largest.", "with_the_segregation_energy_counted": {"about": "That difference plus the segregation energy is the change in the activation energy of the flux that this defect carries, while it's dilute and in equilibrium with the perfect crystal. A strongly bound one soon fills its sites, and then gains less. Another defect may carry more.", "easiest_direction_less_the_perfect_crystal_eV": {"r²SCAN": -1.07, "PBEsol": -1.05, "RPBE": -0.91}, "agreement": "The methods agree on the sign. In r²SCAN, PBEsol and RPBE that flux has a lower activation energy along the boundary. They span 0.16 eV, or 15% of the largest."}, "log10_rates": {"about": "The common logarithm of (kT/h) exp(−E/kT), per second, with that migration barrier as E. The prefactor is assumed, and entropies and correlation are left out, so it may be off by a few powers of ten. It's for a defect that is already there.", "at_100_C": {"easiest direction": {"r²SCAN": -1.0, "PBEsol": -0.2, "RPBE": -0.3, "spread": 0.8}, "perfect crystal": {"r²SCAN": 5.1, "PBEsol": 4.9, "RPBE": 5.7, "spread": 0.8}}, "at_400_C": {"easiest direction": {"r²SCAN": 5.4, "PBEsol": 5.9, "RPBE": 5.8, "spread": 0.5}, "perfect crystal": {"r²SCAN": 8.8, "PBEsol": 8.7, "RPBE": 9.2, "spread": 0.5}}}}, "structures": {"of": "the Si vacancy, at the boundary, relaxed in r²SCAN", "cell_A": [[8.0044, 6.1925, 0.0], [-8.0044, 6.1925, 0.0], [0.0, 0.0, 24.2458]], "boundary_at_z_A": 12.12, "symbols": "Mo Mo Mo Mo Mo Si Si Si Si Si Si Si Si Si Si Mo Mo Mo Mo Mo Mo Mo Mo Mo Mo Mo Mo Mo Mo Mo Mo Mo Mo Mo Mo Mo Mo Mo Mo Mo Mo Mo Mo Mo Mo Mo Mo Mo Mo Mo Mo Mo Mo Mo Mo Mo Mo Mo Mo Mo Mo Mo Mo Mo Mo Mo Mo Mo Mo Mo Si Si Si Si Si Si Si Si Si Si Si Si Si Si Si Si Si Si Si Si Si Si Si Si Si Si Si Si Si Si Si Si Si Si Si Si Si Si Si Si Si Si Si Si Si Si Si Si Si Si Si Si Si Si Si Si Si Si Si Si Si Si Si Si Si Si Si Si Si Si Si Si Si Si Si Si Si Si Si Si Si Si Si Si Si Si Si Si Si Si Si Si Si Si Si Si Si Si Si Si Si Si Si Si Si Si Si Si Si", "lowest_form_A": [[-2.4, 10.54, 0.0], [0.8, 10.54, 0.0], [2.4, 4.34, 0.0], [4.0, 10.54, 0.0], [7.2, 10.54, 0.0], [-2.4, 6.36, 0.0], [-4.0, 8.53, 0.0], [0.8, 6.36, 0.0], [-0.8, 8.53, 0.0], [2.4, 0.17, 0.0], [0.8, 2.33, 0.0], [4.0, 6.36, 0.0], [2.4, 8.53, 0.0], [7.2, 6.36, 0.0], [5.6, 8.53, 0.0], [-2.37, 8.06, 2.02], [-0.78, 11.78, 4.04], [-3.99, 9.3, 6.07], [-4.0, 6.81, 8.09], [-2.43, 10.55, 10.09], [-2.42, 8.02, 12.12], [-2.44, 10.55, 14.16], [-4.02, 6.81, 16.16], [-0.81, 9.29, 18.18], [-0.82, 11.78, 20.2], [-2.44, 8.06, 22.22], [0.84, 8.06, 2.02], [2.42, 11.78, 4.04], [-0.79, 9.3, 6.06], [-0.79, 6.83, 8.1], [0.84, 10.55, 10.09], [0.82, 8.02, 12.12], [0.83, 10.55, 14.16], [-0.81, 6.83, 16.15], [2.39, 9.3, 18.18], [2.38, 11.78, 20.2], [0.76, 8.06, 22.22], [2.44, 1.86, 2.02], [4.02, 5.58, 4.04], [0.81, 3.11, 6.07], [0.81, 0.63, 8.09], [2.4, 4.35, 10.12], [2.39, 1.87, 12.12], [2.39, 4.35, 14.12], [0.79, 0.63, 16.16], [3.99, 3.1, 18.18], [3.99, 5.58, 20.2], [2.36, 1.86, 22.22], [4.04, 8.06, 2.02], [5.62, 11.78, 4.04], [2.42, 9.3, 6.07], [2.42, 6.81, 8.09], [4.02, 10.54, 10.12], [4.01, 8.06, 12.12], [4.0, 10.54, 14.12], [2.39, 6.81, 16.16], [5.59, 9.3, 18.18], [5.59, 11.78, 20.2], [3.96, 8.06, 22.22], [7.24, 8.06, 2.02], [8.82, 11.78, 4.04], [5.62, 9.3, 6.07], [5.62, 6.82, 8.09], [7.21, 10.54, 10.11], [7.2, 8.08, 12.12], [7.2, 10.54, 14.13], [5.6, 6.82, 16.16], [8.79, 9.3, 18.18], [8.79, 11.78, 20.2], [7.17, 8.06, 22.22], [-0.78, 10.11, 2.02], [-2.38, 12.19, 2.02], [-3.99, 7.63, 4.04], [-2.38, 9.72, 4.06], [-2.39, 11.35, 6.06], [-2.39, 7.24, 6.09], [-2.38, 8.88, 8.1], [-0.79, 10.94, 8.12], [-2.38, 6.42, 10.12], [-3.99, 8.48, 10.11], [-2.38, 12.24, 12.12], [-4.0, 8.48, 14.14], [-2.4, 6.42, 14.13], [-0.81, 10.94, 16.12], [-2.4, 8.88, 16.15], [-2.42, 7.24, 18.16], [-2.42, 11.35, 18.18], [-2.42, 9.72, 20.18], [-4.02, 7.63, 20.21], [-2.42, 12.19, 22.22], [-0.82, 10.11, 22.22], [2.42, 10.11, 2.02], [0.82, 12.19, 2.02], [-0.78, 7.64, 4.04], [0.82, 9.72, 4.06], [0.81, 11.35, 6.06], [0.82, 7.24, 6.09], [0.8, 8.88, 8.1], [2.4, 10.95, 8.12], [0.8, 6.42, 10.12], [-0.8, 8.56, 10.2], [0.78, 12.24, 12.12], [2.36, 10.06, 12.12], [-0.8, 8.56, 14.05], [0.78, 6.42, 14.13], [2.38, 10.95, 16.12], [0.78, 8.88, 16.15], [0.79, 7.24, 18.16], [0.79, 11.35, 18.18], [0.78, 9.72, 20.18], [-0.82, 7.63, 20.21], [0.78, 12.19, 22.22], [2.38, 10.11, 22.22], [4.02, 3.92, 2.02], [2.42, 6.0, 2.02], [0.82, 1.44, 4.04], [2.42, 3.53, 4.06], [2.42, 5.16, 6.06], [2.42, 1.05, 6.09], [2.41, 2.68, 8.08], [4.03, 4.76, 8.12], [2.41, 0.21, 10.12], [0.8, 2.28, 10.11], [2.39, 6.07, 12.12], [4.04, 3.86, 12.12], [0.79, 2.28, 14.14], [2.4, 0.21, 14.12], [4.01, 4.76, 16.12], [2.39, 2.68, 16.16], [2.39, 1.05, 18.16], [2.39, 5.16, 18.18], [2.38, 3.53, 20.18], [0.78, 1.44, 20.21], [2.38, 6.0, 22.22], [3.98, 3.92, 22.22], [5.62, 10.11, 2.02], [4.02, 12.19, 2.02], [2.42, 7.63, 4.04], [4.02, 9.72, 4.06], [4.01, 11.35, 6.06], [4.02, 7.24, 6.09], [4.01, 8.87, 8.08], [5.61, 10.96, 8.11], [4.0, 6.4, 10.12], [2.4, 8.48, 10.11], [4.01, 12.26, 12.12], [5.6, 10.07, 12.12], [2.39, 8.48, 14.14], [3.99, 6.4, 14.12], [5.59, 10.96, 16.14], [4.0, 8.88, 16.16], [3.99, 7.24, 18.16], [3.98, 11.35, 18.18], [3.98, 9.72, 20.18], [2.39, 7.63, 20.21], [3.98, 12.19, 22.22], [5.58, 10.11, 22.22], [8.82, 10.11, 2.02], [7.22, 12.19, 2.02], [5.62, 7.64, 4.04], [7.22, 9.72, 4.06], [7.22, 11.36, 6.06], [7.22, 7.24, 6.09], [7.21, 8.87, 8.08], [8.82, 10.96, 8.11], [7.21, 6.35, 10.15], [5.62, 8.48, 10.11], [7.2, 12.26, 12.12], [8.8, 10.08, 12.12], [5.6, 8.48, 14.14], [7.2, 6.35, 14.09], [8.8, 10.96, 16.14], [7.19, 8.87, 16.16], [7.19, 7.24, 18.16], [7.19, 11.36, 18.18], [7.19, 9.72, 20.18], [5.59, 7.63, 20.21], [7.19, 12.19, 22.22], [8.79, 10.11, 22.22]], "top_of_the_easiest_route_A": [[-2.4, 10.54, 0.0], [0.8, 10.54, 0.0], [2.4, 4.34, 0.0], [4.0, 10.54, 0.0], [7.2, 10.54, 0.0], [-2.4, 6.36, 0.0], [-4.0, 8.53, 0.0], [0.8, 6.36, 0.0], [-0.8, 8.53, 0.0], [2.4, 0.17, 0.0], [0.8, 2.33, 0.0], [4.0, 6.36, 0.0], [2.4, 8.53, 0.0], [7.2, 6.36, 0.0], [5.6, 8.53, 0.0], [-2.37, 8.06, 2.02], [-0.78, 11.78, 4.04], [-4.0, 9.29, 6.06], [-4.0, 6.81, 8.08], [-2.41, 10.5, 10.01], [-2.4, 8.05, 12.12], [-2.43, 10.5, 14.24], [-4.02, 6.81, 16.16], [-0.8, 9.29, 18.18], [-0.81, 11.78, 20.2], [-2.43, 8.06, 22.22], [0.83, 8.06, 2.02], [2.41, 11.77, 4.04], [-0.78, 9.29, 6.07], [-0.78, 6.82, 8.09], [0.78, 10.55, 10.26], [0.82, 8.01, 12.12], [0.77, 10.55, 13.98], [-0.8, 6.82, 16.16], [2.38, 9.3, 18.17], [2.39, 11.77, 20.2], [0.77, 8.06, 22.22], [2.43, 1.86, 2.02], [4.02, 5.58, 4.04], [0.81, 3.1, 6.07], [0.81, 0.6, 8.11], [2.42, 4.34, 10.13], [2.43, 1.89, 12.12], [2.4, 4.34, 14.12], [0.79, 0.6, 16.14], [3.98, 3.1, 18.19], [3.99, 5.58, 20.2], [2.37, 1.86, 22.22], [4.03, 8.06, 2.02], [5.62, 11.78, 4.04], [2.41, 9.29, 6.08], [2.42, 6.82, 8.1], [4.02, 10.55, 10.1], [3.98, 8.13, 12.12], [3.99, 10.55, 14.15], [2.39, 6.82, 16.15], [5.59, 9.3, 18.18], [5.59, 11.78, 20.2], [3.97, 8.06, 22.22], [7.23, 8.06, 2.02], [8.82, 11.78, 4.04], [5.62, 9.3, 6.06], [5.62, 6.82, 8.08], [7.21, 10.54, 10.09], [7.24, 8.14, 12.12], [7.19, 10.54, 14.15], [5.6, 6.82, 16.16], [8.79, 9.29, 18.18], [8.79, 11.78, 20.2], [7.18, 8.06, 22.22], [-0.79, 10.11, 2.02], [-2.39, 12.19, 2.02], [-3.99, 7.63, 4.04], [-2.39, 9.72, 4.06], [-2.39, 11.34, 6.06], [-2.39, 7.24, 6.08], [-2.38, 8.86, 8.07], [-0.78, 10.95, 8.12], [-2.38, 6.41, 10.11], [-3.99, 8.48, 10.1], [-1.39, 10.93, 12.13], [-4.01, 8.48, 14.14], [-2.4, 6.41, 14.14], [-0.8, 10.95, 16.12], [-2.4, 8.86, 16.18], [-2.42, 7.24, 18.16], [-2.41, 11.34, 18.18], [-2.42, 9.72, 20.18], [-4.02, 7.63, 20.21], [-2.42, 12.19, 22.22], [-0.81, 10.11, 22.22], [2.42, 10.11, 2.02], [0.82, 12.19, 2.02], [-0.78, 7.63, 4.04], [0.82, 9.72, 4.06], [0.81, 11.35, 6.06], [0.82, 7.24, 6.09], [0.8, 8.87, 8.1], [2.4, 10.95, 8.14], [0.82, 6.4, 10.12], [-0.79, 8.49, 10.18], [0.81, 12.38, 12.12], [2.49, 10.04, 12.12], [-0.8, 8.49, 14.07], [0.8, 6.4, 14.12], [2.38, 10.95, 16.11], [0.78, 8.87, 16.14], [0.79, 7.24, 18.16], [0.79, 11.35, 18.18], [0.79, 9.72, 20.18], [-0.81, 7.63, 20.21], [0.78, 12.19, 22.22], [2.39, 10.11, 22.22], [4.02, 3.92, 2.02], [2.42, 6.0, 2.02], [0.81, 1.44, 4.04], [2.42, 3.52, 4.06], [2.41, 5.16, 6.06], [2.41, 1.04, 6.09], [2.42, 2.68, 8.08], [3.99, 4.77, 8.1], [2.42, 0.21, 10.12], [0.82, 2.3, 10.1], [2.44, 6.08, 12.12], [4.12, 3.94, 12.12], [0.8, 2.3, 14.14], [2.4, 0.21, 14.12], [3.97, 4.77, 16.15], [2.4, 2.68, 16.16], [2.38, 1.04, 18.16], [2.39, 5.16, 18.19], [2.39, 3.52, 20.18], [0.79, 1.44, 20.21], [2.39, 6.0, 22.22], [3.99, 3.92, 22.22], [5.62, 10.11, 2.02], [4.02, 12.19, 2.02], [2.42, 7.63, 4.04], [4.02, 9.72, 4.07], [4.01, 11.35, 6.06], [4.02, 7.24, 6.09], [4.02, 8.87, 8.09], [5.62, 10.96, 8.1], [4.08, 6.38, 10.18], [2.42, 8.47, 10.11], [4.03, 12.26, 12.12], [5.61, 10.08, 12.12], [2.41, 8.47, 14.13], [4.06, 6.38, 14.07], [5.6, 10.96, 16.14], [4.0, 8.87, 16.16], [3.99, 7.24, 18.16], [3.98, 11.35, 18.18], [3.99, 9.72, 20.18], [2.39, 7.63, 20.21], [3.99, 12.19, 22.22], [5.59, 10.11, 22.22], [8.82, 10.11, 2.02], [7.22, 12.19, 2.02], [5.62, 7.63, 4.04], [7.22, 9.72, 4.06], [7.22, 11.35, 6.06], [7.22, 7.24, 6.09], [7.2, 8.87, 8.09], [8.82, 10.96, 8.11], [7.12, 6.41, 10.16], [5.61, 8.46, 10.15], [7.21, 12.24, 12.12], [8.78, 10.07, 12.12], [5.59, 8.46, 14.1], [7.11, 6.41, 14.09], [8.8, 10.96, 16.13], [7.18, 8.87, 16.16], [7.19, 7.24, 18.16], [7.19, 11.35, 18.19], [7.19, 9.72, 20.18], [5.59, 7.63, 20.21], [7.19, 12.19, 22.22], [8.79, 10.11, 22.22]]}, "run_times": ["search for forms and paths on the learned potential PET-MAD (179 atoms): 3,098 s on 16 vCPUs (AMD EPYC).", "r²SCAN relaxations of forms, paths and saddles in the DFT code, 16 runs (80 to 179 atoms): 98 to 988 s each on 8 vCPUs (AMD EPYC).", "search for forms and paths on the learned potential PET-MAD, 6 runs (80 to 179 atoms): 2 to 1,062 s each on 8 vCPUs (AMD EPYC, Intel Xeon).", "r²SCAN single point, with a search for lower electronic states, in the DFT code, 9 runs (179 atoms): 27 to 44 s each on one H200.", "r²SCAN single point, with a search for lower electronic states, in the DFT code, 5 runs (179 to 432 atoms): 35 to 69 s each on one H100.", "PBEsol stresses of the perfect crystal, for its lattice, in the DFT code (3 atoms): 20 s on 16 vCPUs (AMD EPYC).", "PBEsol single point, with a search for lower electronic states, in the DFT code, 3 runs (179 atoms): 17 to 21 s each on one H200.", "RPBE stresses of the perfect crystal, for its lattice, in the DFT code (3 atoms): 19 s on 16 vCPUs (AMD EPYC).", "RPBE single point, with a search for lower electronic states, in the DFT code (179 atoms): 16 s on one H200.", "RPBE single point, with a search for lower electronic states, in the DFT code, 4 runs (179 to 432 atoms): 17 to 32 s each on one H100.", "r²SCAN single point, with a search for lower electronic states, in the DFT code (180 atoms): 566 s on 16 vCPUs (AMD EPYC).", "PBEsol single point, with a search for lower electronic states, in the DFT code (180 atoms): 156 s on 16 vCPUs (AMD EPYC).", "RPBE single point, with a search for lower electronic states, in the DFT code (180 atoms): 185 s on 16 vCPUs (AMD EPYC).", "r²SCAN single point, with a search for lower electronic states, in the DFT code, 10 runs (80 to 81 atoms): 217 to 344 s each on 8 vCPUs (AMD EPYC, Intel Xeon).", "PBEsol single point, with a search for lower electronic states, in the DFT code, 4 runs (80 to 81 atoms): 68 to 102 s each on 8 vCPUs (AMD EPYC).", "RPBE single point, with a search for lower electronic states, in the DFT code, 4 runs (80 to 81 atoms): 79 to 99 s each on 8 vCPUs (AMD EPYC).", "r²SCAN relaxation (80 atoms): 115 s on 8 vCPUs (Intel Xeon).", "rev-vdW-DF2 stresses of the perfect crystal, for its lattice, in the DFT code (3 atoms): 36 s on 16 vCPUs (Intel Xeon).", "rev-vdW-DF2 single point, with a search for lower electronic states, in the DFT code, 2 runs (80 to 81 atoms): 86 to 112 s each on 8 vCPUs (AMD EPYC).", "r²SCAN relaxation (431 atoms): 16 s on one H100.", "PBEsol single point, with a search for lower electronic states, in the DFT code, 2 runs (431 to 432 atoms): 24 to 35 s each on one H100.", "rev-vdW-DF2 single point, with a search for lower electronic states, in the DFT code, 2 runs (431 to 432 atoms): 22 to 34 s each on one H100."]}